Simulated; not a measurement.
{"film": "amorphous Ga–Zn oxide (Ga:Zn = 5:1)", "defect": "one added F", "method": "Plane-wave PAW DFT in our DFT code, at the one k-point (¼, ¼, ¼) and at the film's own fixed lattice. r²SCAN found the structures, with the middle of a smooth cutoff at 330 eV in the searches and then at 540 eV. HSE06, DD-PBE0 and HISS are single points at those structures, at 510 eV. DD-PBE0 has 1/ε∞ = 0.309 of exact exchange, by the film's calculated ε∞, and HISS is a double range-separated hybrid. An even number of electrons was relaxed without spin, and then tested for a lower magnetic state in r²SCAN, but not in the hybrids. \"HSE06, relaxed\" is no single point, but has each structure converged again in HSE06. At each charge DFT relaxed starting structures about the site. Where a first round of those gave a form of the wanted sort, with an even number of electrons, a learned potential proposed more. The lowest form of that sort was taken, which needn't be the lowest in the cell. Where hops were searched, it then settled, step by step, into any lower minimum that it reaches with its charge kept, either over less than 0.2 eV or, if that minimum is no hop away, by a way no higher than its lowest hop. The film wasn't annealed about it. Only the ion F⁻ was searched, between the film's atoms or in the place of an O that it pushes out. The first starts lay within about 3.5 Å of the chosen O, and were followed wherever they relaxed to. A hop moves the defect by over 1.5 Å, or changes which anions are bonded to each other. It keeps its charge all the way, and in r²SCAN has a barrier back of at least 0.15 eV. Ways on which the charge leaves for a band weren't aimed at, and don't count. A move of under 2.5 Å counts only if the ion both loses a metal and gains one. Changing places with an O was hardly searched. A hop may only cross the void that it's in, and leaving that can take several times as much, so the lowest doesn't show how mobile it is. A hop's barrier is r²SCAN's highest saddle over the start, with no zero-point energy or correction for images. Where it has several, those within 0.1 eV of that one were tested too, and some lower ones, as where its prefactor is large. Its rate adds the waiting time over any of them that lengthens the wait by a quarter or more in some method. An untested one may still be the slowest. A rate is along that one way, and counts no time in any minimum but the start. A hop's end may fall further. A single hop may be undone, so these aren't the activation energies of diffusion. Rates are from harmonic transition-state theory with quantum modes and no thermal expansion, times Skodje and Truhlar's tunnelling factor for a parabolic barrier. A prefactor is one saddle's rate divided by exp(−barrier/kT), so it includes the zero-point energy, which the barrier leaves out. Every method's rate has r²SCAN's prefactor, in which any other mode within 15 cm⁻¹ of zero counts as 15. A hop is a site's lowest of its sort in r²SCAN, even where the defect would sooner ionise. A site has no value where none of that sort was converged, and may have none where its search suggests a lower one, so those that have one needn't be typical. Nor has it one in a method in which the hop is shallow, with a filled level at its start or a counted saddle over the conduction edge or within 0.3 eV of it. Of a site's hops that end with the same sort of bonds among anions, only the lowest counts, and none does where a lower way was left unjoined. Two sites that lead to one form and hop count once. Each quantity is over the sites that have it in all the methods shown, if there are at least four, and a method that lacks over a fifth of its sites isn't shown. Any groups are by the metals about the defect's anion at the start.", "film's_making": "The film is modelled by 8 cubic, periodic and stoichiometric cells of 174 atoms, with no surface and no hydrogen of their own. A learned potential cooled each from a melt, at 10 K/ps from 1,900 to 700 K, at no pressure. r²SCAN relaxed the cells to zero pressure, though a cube keeps a shear stress of about 1 GPa, and aged them: it put a vacancy (neutral, and +2) or a proton at each O, or a hydride beside each metal atom, relaxed, undid that and relaxed again, and kept any form that was over 0.04 eV lower with no O–O or metal–metal bond. A wider search can still find lower ones. A sputtered or ALD film isn't made so, and its structure may differ.", "known_errors": {"hops": "At 14 sites of seven such defects in two compositions, r²SCAN's search was repeated with about twice the starts and paths. Two, of F and Cl in an O's place, found lower starts and hadn't ended. Of the others' 14 lowest barriers, eight stayed within 0.05 eV, and six fell, by 3 to 23%, so a lower hop is often missed. Converged again in cells four times as large, in r²SCAN at the lower cutoff, 13 barriers moved by 0.06 eV (root mean square; 4% of their mean), and one of them by about 20%. Another, which moves 26 atoms, didn't converge there. At the same structures, 94 r²SCAN barriers, none of them O₂'s, differed in VASP by 0.05 eV (root mean square; 4% of their mean), and the oxide ion's by 9%. Against the RPA at the same structures, 131 barriers of F, Cl, N₂ and the oxide ion differed by 8% in r²SCAN, 4% in HSE06, 5% in DD-PBE0 and 14% in HISS (root mean squares, over their mean of 1.3 eV). These defects' prefactors weren't tested, and nor was the harmonic approximation."}, "lab_check": {"hops": "We know of no measured barrier or rate that is surely this defect's, so these values are unchecked."}, "density_g/cm³": 5.2, "sites": "16 in 8 cells, each an O that was chosen at random, apart from its cell's others", "sites_at_which_a_hop_was_found,_by_charge": {"−1": 16}, "the barrier of the lowest hop found at charge −1 (F moves to another place), in eV": {"sites": 15, "mean": {"r²SCAN": 0.85, "HSE06": 0.84, "DD-PBE0": 0.84, "HISS": 0.87, "HSE06, relaxed": 0.84}, "standard_deviation": {"r²SCAN": 0.36, "HSE06": 0.34, "DD-PBE0": 0.34, "HISS": 0.34, "HSE06, relaxed": 0.34}, "least": {"r²SCAN": 0.18, "HSE06": 0.2, "DD-PBE0": 0.21, "HISS": 0.24, "HSE06, relaxed": 0.2}, "most": {"r²SCAN": 1.68, "HSE06": 1.61, "DD-PBE0": 1.57, "HISS": 1.55, "HSE06, relaxed": 1.61}}, "log10 of the rate per second of the lowest hop found at charge −1 (F moves to another place), at 100 °C": {"sites": 15, "mean": {"r²SCAN": 1.3, "HSE06": 1.4, "DD-PBE0": 1.3, "HISS": 1.0, "HSE06, relaxed": 1.4}, "standard_deviation": {"r²SCAN": 4.9, "HSE06": 4.7, "DD-PBE0": 4.6, "HISS": 4.6, "HSE06, relaxed": 4.7}}, "log10 of the rate per second of the lowest hop found at charge −1 (F moves to another place), at 250 °C": {"sites": 15, "mean": {"r²SCAN": 4.6, "HSE06": 4.7, "DD-PBE0": 4.6, "HISS": 4.4, "HSE06, relaxed": 4.6}, "standard_deviation": {"r²SCAN": 3.6, "HSE06": 3.4, "DD-PBE0": 3.3, "HISS": 3.3, "HSE06, relaxed": 3.4}}, "log10 of the rate per second of the lowest hop found at charge −1 (F moves to another place), at 400 °C": {"sites": 15, "mean": {"r²SCAN": 6.4, "HSE06": 6.5, "DD-PBE0": 6.4, "HISS": 6.2, "HSE06, relaxed": 6.4}, "standard_deviation": {"r²SCAN": 2.8, "HSE06": 2.7, "DD-PBE0": 2.6, "HISS": 2.6, "HSE06, relaxed": 2.7}}}